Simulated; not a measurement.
{"subject": "Segregation of Mo to the Σ7 (21-30)[0001] symmetric tilt boundary of Ru (hcp)", "series": ["Guests at the Σ7 (21-30)[0001] symmetric tilt boundary of Ru (hcp), in which the guest changes", "Mo at the grain boundaries of Ru (hcp), in which the boundary changes", "Mo at the Σ7 (21-30)[0001] symmetric tilt boundary of hcp metals, in which the host changes"], "method": "Plane-wave PAW r²SCAN, at a cutoff of 450 eV, with no spin–orbit coupling, zero-point energy or entropy. The periodic cell has 108 sites and one guest for every 0.61 nm² of the boundary, 8.3 Å from its images. Its size is fixed, and its second boundary, whose atoms are held, is 12.2 Å away. The learned potential PET-MAD proposed forms at the boundary from 31 starts. r²SCAN relaxed 7 of those forms, mostly the likeliest to be lowest. The perfect crystal, in a cell of 96 sites, was searched likewise. The starts had the guest both on sites and in holes, and an atom that it replaces goes to the perfect crystal. A guest beside a vacancy wasn't tried, and a large one may lie lower there. Relaxations ran to 0.015 eV/Å, looser than the program's default, on 6 k-points with a Gaussian smearing of 0.25 eV. Each energy is a single point on 39 k-points, at a smearing of 0.15 eV, with a search for lower electronic states, extrapolated to no smearing. In those the program solves a few k-points and interpolates to the rest, which isn't its default, and the search's trials take a coarser mesh. The other cells' meshes are about as dense. The other methods are such single points on r²SCAN's lowest structures, scaled to their own volume of Ru: PBEsol (360 eV, lengths × 0.9954) and RPBE (360 eV, lengths × 1.0116). Neighbours are an element's atoms up to 1.25 times as far as its nearest. A segregation energy is a form's energy less that of the guest's lowest form in the perfect crystal, so a negative one means that the boundary binds it. Whether the guest would dissolve or precipitate isn't tested.", "known_errors": "In our tests on 14 cases in metals, twice the area moved the lowest segregation energy by 0.04 eV on average (6% of the mean size, and at most 0.20 eV), and the change in the work of separation by 0.05 eV on average (5% of the mean size, and at most 0.39 eV). Harder searches on other potentials found a form over 0.05 eV lower, in the bulk or at the boundary, in none of 40 random cases, and on the faces in 1 of 40.", "lab_check": "This sort missed its lab check, of segregation energies in metals. Differences between guests' enthalpies in one metal were off by 0.43 eV, or 139% of their measured size. The median of three of our higher-energy boundaries stood for a polycrystal. Ours is the lowest site's energy at 0 K, while a measurement is made hot, and averages over many sites.", "clean_boundary": {"method": "r²SCAN", "crystal": "hcp", "sigma": 7, "disorientation_deg": 21.79, "energy_J_m2": 1.841, "excess_volume_A": 0.29, "work_of_separation_J_m2": 5.22, "roomiest_hole_radius_A": 2.02, "roomiest_hole_radius_in_the_bulk_A": 1.89, "repeat_in_coincidence_cells": 1, "found_by": "A search of 1,330 trials on interatomic potentials, ranked by the learned PET-MAD, varied the grains' slide, the boundary's number of atoms and its repeat, at the crystal's composition. r²SCAN relaxed the lowest candidates, and this is the lowest of those that ended soundly, or the simplest that ties with it."}, "in_the_perfect_crystal": [{"form": "in place of Ru", "r²SCAN": {"site_without_the_guest": {"neighbours": "12 Ru at a mean 2.67 Å", "Voronoi_volume_A3": 13.5}, "guest_to_neighbours_A": {"Ru": [2.65, 2.65, 2.65, 2.65, 2.65, 2.65, 2.72, 2.72, 2.72, 2.72, 2.72, 2.72]}, "guest_Voronoi_volume_A3": 13.7, "largest_move_of_the_host_A": 0.02, "guest_Bader_charge_e": 0.85, "guest_Hirshfeld_moment_muB": 0.0}, "PBEsol": {"guest_Hirshfeld_moment_muB": 0.0}, "RPBE": {"guest_Hirshfeld_moment_muB": 0.0}}], "at_the_boundary": [{"form": "in place of Ru, 1.0 Å from the plane (the roomiest site)", "such_places_per_nm2": 3.28, "r²SCAN": {"site_without_the_guest": {"neighbours": "13 Ru at a mean 2.87 Å", "Voronoi_volume_A3": 16.5}, "guest_to_neighbours_A": {"Ru": [2.64, 2.69, 2.74, 2.74, 2.83, 2.83, 2.83, 2.99, 3.01, 3.01, 3.04, 3.04, 3.12]}, "guest_Voronoi_volume_A3": 16.6, "largest_move_of_the_host_A": 0.03, "guest_Bader_charge_e": 0.82, "guest_Hirshfeld_moment_muB": 0.0, "segregation_energy_eV": -0.41}, "PBEsol": {"guest_Hirshfeld_moment_muB": 0.0}, "RPBE": {"guest_Hirshfeld_moment_muB": 0.0}}, {"form": "in place of Ru, 0.8 Å from the plane", "such_places_per_nm2": 3.28, "r²SCAN": {"site_without_the_guest": {"neighbours": "12 Ru at a mean 2.73 Å", "Voronoi_volume_A3": 14.3}, "guest_to_neighbours_A": {"Ru": [2.6, 2.6, 2.66, 2.66, 2.69, 2.71, 2.73, 2.73, 2.84, 2.87, 2.89, 2.93]}, "guest_Voronoi_volume_A3": 14.5, "largest_move_of_the_host_A": 0.04, "guest_Bader_charge_e": 0.82, "guest_Hirshfeld_moment_muB": 0.0, "segregation_energy_eV": -0.32}}, {"form": "in place of Ru, 1.1 Å from the plane", "such_places_per_nm2": 3.28, "r²SCAN": {"site_without_the_guest": {"neighbours": "9 Ru at a mean 2.69 Å", "Voronoi_volume_A3": 15.2}, "guest_to_neighbours_A": {"Ru": [2.43, 2.6, 2.6, 2.74, 2.74, 2.74, 2.75, 2.84, 2.93]}, "guest_Voronoi_volume_A3": 15.4, "largest_move_of_the_host_A": 0.07, "guest_Bader_charge_e": 0.8, "guest_Hirshfeld_moment_muB": 0.0, "segregation_energy_eV": -0.26}}, {"form": "in place of Ru, 2.7 Å from the plane", "such_places_per_nm2": 3.28, "r²SCAN": {"site_without_the_guest": {"neighbours": "11 Ru at a mean 2.69 Å", "Voronoi_volume_A3": 14.5}, "guest_to_neighbours_A": {"Ru": [2.65, 2.67, 2.67, 2.69, 2.69, 2.69, 2.72, 2.73, 2.74, 2.77, 2.84]}, "guest_Voronoi_volume_A3": 14.9, "largest_move_of_the_host_A": 0.05, "guest_Bader_charge_e": 0.86, "guest_Hirshfeld_moment_muB": 0.0, "segregation_energy_eV": -0.26}}, {"form": "in place of Ru, 2.3 Å from the plane", "such_places_per_nm2": 3.28, "r²SCAN": {"site_without_the_guest": {"neighbours": "11 Ru at a mean 2.68 Å", "Voronoi_volume_A3": 14.2}, "guest_to_neighbours_A": {"Ru": [2.6, 2.63, 2.63, 2.66, 2.68, 2.69, 2.71, 2.71, 2.72, 2.8, 2.88]}, "guest_Voronoi_volume_A3": 14.5, "largest_move_of_the_host_A": 0.06, "guest_Bader_charge_e": 0.85, "guest_Hirshfeld_moment_muB": 0.0, "segregation_energy_eV": -0.26}}, {"form": "in place of Ru, 1.8 Å from the plane (the tightest site)", "such_places_per_nm2": 3.28, "r²SCAN": {"site_without_the_guest": {"neighbours": "11 Ru at a mean 2.64 Å", "Voronoi_volume_A3": 13.3}, "guest_to_neighbours_A": {"Ru": [2.39, 2.56, 2.58, 2.6, 2.6, 2.64, 2.71, 2.71, 2.77, 2.77, 2.9]}, "guest_Voronoi_volume_A3": 13.6, "largest_move_of_the_host_A": 0.05, "guest_Bader_charge_e": 0.84, "guest_Hirshfeld_moment_muB": 0.0, "segregation_energy_eV": -0.16}}], "lowest_form": {"segregation_energy_eV": {"r²SCAN": -0.41, "PBEsol": -0.47, "RPBE": -0.36}, "agreement": "The methods agree on the sign. In r²SCAN, PBEsol and RPBE the boundary binds the guest. They span 0.11 eV, or 23% of the largest."}, "cohesion": {"method": "The cell is parted at the weakest cut that was found for the clean boundary (others may be as weak) by 13 Å of vacuum, with a dipole correction, and relaxed. The change in the work of separation is the guest's energy on the faces less that in its lowest form at the boundary (Rice and Wang's measure), so a positive one strengthens it and a negative one embrittles it. This is ideal brittle parting, with no plasticity, and it matters only as far as the guest gathers there. r²SCAN relaxed 6 of the potential's forms on the faces. Some places that would also draw an added Ru atom out of the perfect crystal aren't counted for an added guest.", "lab_check": "This sort passed its lab check, of the sign of a guest's effect on cohesion in metals. Most of those measurements are loose, and the size of the change is unchecked.", "doubts": ["Some of these results are doubtful; see the notes after them."], "with_the_guest_in_its_lowest_form_on_or_just_under_either_face": {"form": "in place of Ru, 1.1 Å beneath the outermost plane of a face, though open to the vacuum", "r²SCAN": {"site_without_the_guest": {"neighbours": "10 Ru at a mean 2.64 Å"}, "guest_to_neighbours_A": {"Ru": [2.6, 2.6, 2.62, 2.62, 2.65, 2.65, 2.66, 2.66, 2.7, 2.71]}, "largest_move_of_the_host_A": 0.04, "guest_Bader_charge_e": 0.82, "guest_Hirshfeld_moment_muB": 0.09, "change_in_work_function_eV": 0.0, "segregation_energy_eV": -0.31}, "PBEsol": {"guest_Hirshfeld_moment_muB": 0.0}, "RPBE": {"guest_Hirshfeld_moment_muB": 0.04}, "change_in_work_of_separation_eV_per_guest": {"r²SCAN": 0.1, "PBEsol": 0.03, "RPBE": 0.02}, "at_this_coverage": {"r²SCAN": {"J_m2": 0.03, "percent_of_the_clean_work": 0.5}}, "agreement": "In r²SCAN it raises the work of separation of the boundary. In PBEsol and RPBE the value is within 0.05 eV of zero. They span 0.08 eV, or 80% of the largest."}, "with_the_guest_left_where_that_cut_finds_it": {"form": "in place of Ru, 0.8 Å beneath the outermost plane of a face, though open to the vacuum", "r²SCAN": {"site_without_the_guest": {"neighbours": "8 Ru at a mean 2.63 Å"}, "guest_to_neighbours_A": {"Ru": [2.62, 2.62, 2.62, 2.62, 2.64, 2.65, 2.66, 2.7]}, "largest_move_of_the_host_A": 0.03, "guest_Bader_charge_e": 0.71, "guest_Hirshfeld_moment_muB": 0.15, "change_in_work_function_eV": -0.05, "segregation_energy_eV": -0.09}, "PBEsol": {"guest_Hirshfeld_moment_muB": 0.02}, "RPBE": {"guest_Hirshfeld_moment_muB": 0.06}, "change_in_work_of_separation_eV_per_guest": {"r²SCAN": 0.32, "PBEsol": 0.27, "RPBE": 0.28}, "at_this_coverage": {"r²SCAN": {"J_m2": 0.08, "percent_of_the_clean_work": 1.6}}, "agreement": "The methods agree on the sign. In r²SCAN, PBEsol and RPBE it raises the work of this parting, which isn't the easiest. They span 0.05 eV, or 16% of the largest."}, "notes_on_the_results": {"doubts": ["In r²SCAN, PBEsol and RPBE, on the faces, the cell without the guest is magnetic, which may be an artefact."]}}, "structure": {"about": "The lowest form at the boundary, relaxed in r²SCAN, in Å, from the guest outwards. The boundary is normal to z.", "cell": [[4.262, 7.154, 0.0], [-4.262, 7.154, 0.0], [0.0, 0.0, 24.483]], "atoms": "Mo 0.00 0.00 0.00; Ru 0.00 -2.62 -0.31; Ru 0.00 2.42 1.19; Ru 2.13 0.93 1.45; Ru -2.13 0.93 1.45; Ru 0.00 2.26 -1.70; Ru 2.14 -1.61 0.89; Ru -2.14 -1.61 0.89; Ru 0.00 0.38 2.97; Ru 2.14 0.80 -1.95; Ru -2.14 0.80 -1.95; Ru 2.14 -1.57 -1.49; Ru -2.14 -1.57 -1.49; Ru 0.00 -2.15 2.25; Ru 0.00 0.28 -3.57; Ru 0.00 -2.24 -2.84; Ru 2.13 2.93 -0.28; Ru -2.13 2.93 -0.29; Ru 2.13 -1.13 3.41; Ru -2.13 -1.13 3.41; Ru 0.00 4.53 -0.33; Ru 2.13 -1.23 -4.02; Ru -2.13 -1.23 -4.02; Ru 2.13 3.45 2.43; Ru -2.13 3.45 2.43; Ru 2.13 1.40 4.16; Ru -2.13 1.40 4.16; Ru 0.00 -4.73 1.19; Ru 0.00 2.94 3.90; Ru 2.14 3.35 -2.97; Ru -2.14 3.35 -2.97; Ru 0.00 -1.64 4.86; Ru 0.00 -4.89 -1.69; Ru 0.00 2.85 -4.45; Ru 2.13 1.33 -4.72; Ru -2.13 1.33 -4.72; Ru 0.00 5.00 2.26; Ru 0.00 4.91 -2.86; Ru 0.00 0.89 5.64; Ru 0.00 -1.75 -5.45; Ru 0.00 -4.21 3.90; Ru 0.00 -4.30 -4.45; Ru 0.00 0.80 -6.20; Ru 2.13 -3.18 5.11; Ru -2.13 -3.18 5.11; Ru 2.13 -0.63 6.05; Ru -2.13 -0.63 6.05; Ru 2.13 -3.28 -5.68; Ru -2.13 -3.28 -5.68; Ru 2.13 -0.73 -6.61; Ru -2.13 -0.73 -6.61; Ru 0.00 7.11 0.12; Ru 0.00 5.51 4.86; Ru 2.13 1.92 6.79; Ru -2.13 1.92 6.79; Ru 0.00 -6.77 2.95; Ru 0.00 3.45 6.57; Ru 0.00 -3.71 6.57; Ru 0.00 -1.16 7.52; Ru 0.00 5.40 -5.45; Ru 0.00 -6.87 -3.58; Ru 0.00 3.34 -7.14; Ru 2.13 1.81 -7.38; Ru -2.13 1.81 -7.38; Ru 0.00 -3.81 -7.13; Ru 0.00 -1.24 -8.09; Ru 0.00 1.40 8.22; Ru 0.00 -6.27 5.64; Ru 2.13 -2.69 7.80; Ru -2.13 -2.69 7.80; Ru 0.00 -6.36 -6.20; Ru 0.00 1.29 -8.84; Ru 2.13 -0.12 8.67; Ru -2.13 -0.12 8.67; Ru 2.13 -2.78 -8.35; Ru -2.13 -2.78 -8.35; Ru 2.13 -0.23 -9.29; Ru -2.13 -0.23 -9.29; Ru 0.00 5.99 7.52; Ru 0.00 -3.17 9.28; Ru 2.13 2.41 9.39; Ru -2.13 2.41 9.39; Ru 0.00 5.92 -8.09; Ru 0.00 -5.76 8.23; Ru 0.00 3.98 9.28; Ru 0.00 -0.63 10.30; Ru 0.00 -3.29 -9.82; Ru 2.13 2.31 -9.99; Ru -2.13 2.31 -9.99; Ru 0.00 3.86 -9.82; Ru 0.00 -5.87 -8.84; Ru 0.00 -0.78 -10.78; Ru 0.00 1.73 10.75; Ru 2.13 -2.09 10.55; Ru -2.13 -2.09 10.55; Ru 2.13 -2.26 -11.05; Ru -2.13 -2.26 -11.05; Ru 0.00 1.76 -11.35; Ru 0.00 -5.42 10.75; Ru 0.00 6.53 10.30; Ru 0.00 -2.77 11.96; Ru 2.13 0.21 -12.13; Ru -2.13 0.21 -12.13; Ru 2.13 2.79 11.92; Ru -2.13 2.79 11.92; Ru 0.00 6.38 -10.78; Ru 0.00 -5.39 -11.35; Ru 0.00 4.39 11.96"}, "run_times": ["relaxations with the learned potential PET-MAD, which propose the guest's sites, 3 runs (96 to 108 atoms): 63 to 136 s each on 16 vCPUs (AMD EPYC, Intel Xeon).", "r²SCAN relaxation, 13 runs (96 to 108 atoms): 79 to 366 s each on 8 vCPUs (AMD EPYC, Intel Xeon).", "r²SCAN single point, with a search for lower electronic states, in the DFT code, 2 runs (96 atoms): 659 to 853 s each on 8 vCPUs (AMD EPYC).", "PBEsol stresses of the perfect crystal, for its lattice, in the DFT code (2 atoms): 13 s on 16 vCPUs (AMD EPYC).", "PBEsol single point, with a search for lower electronic states, in the DFT code, 4 runs (96 to 108 atoms): 295 to 539 s each on 8 vCPUs (AMD EPYC).", "RPBE stresses of the perfect crystal, for its lattice, in the DFT code (2 atoms): 13 s on 16 vCPUs (AMD EPYC).", "RPBE single point, with a search for lower electronic states, in the DFT code, 4 runs (96 to 108 atoms): 255 to 599 s each on 8 vCPUs (AMD EPYC).", "r²SCAN single point, with a search for lower electronic states, in the DFT code, 9 runs (108 atoms): 36 to 115 s each on one H200.", "r²SCAN single point, with a search for lower electronic states, in the DFT code, 2 runs (108 atoms): 42 to 45 s each on one H100.", "r²SCAN relaxation, in which at least one calculation stopped for want of memory: 272 s on 8 vCPUs (AMD EPYC).", "r²SCAN relaxation, 5 runs (108 atoms): 410 to 865 s each on 16 vCPUs (AMD EPYC).", "r²SCAN relaxation, 2 runs (108 atoms): 24 to 25 s each on one H200.", "r²SCAN relaxation (108 atoms): 27 s on one H100.", "PBEsol single point, with a search for lower electronic states, in the DFT code (108 atoms): 53 s on one H100.", "PBEsol single point, with a search for lower electronic states, in the DFT code, 2 runs (108 atoms): 48 to 59 s each on one H200.", "RPBE single point, with a search for lower electronic states, in the DFT code, 3 runs (108 atoms): 49 to 53 s each on one H200."]}